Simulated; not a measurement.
{"formula": "Ta2Fe6B", "space_group": "I4/mmm", "property": "Bader charges", "method": {"name": "r²SCAN, with Bader's analysis of the density", "program": "our DFT code", "known_error": "In our tests on over 100 crystals, our DFT code's and VASP's mean charges of an element differed by 0.01 e in the median, and by about 0.3 e at most, in perchlorates, where our DFT code's match a calculation with all the electrons."}, "notes": ["A Bader charge is not an oxidation state: in a salt it's usually smaller, and in an alloy it also counts how the atoms share the space.", "Our own script averages the atoms' charges, and gives any maximum of the density on a bond between two like atoms of a non-metal or metalloid to those atoms.", "Electrons between the atoms, as in an electride, count as an atom's unless the density has a maximum there.", "The values leave out spin–orbit coupling.", "The remaining notes are on the crystal's structure and ground state.", "r²SCAN can give a metal moments that are too large, or that the real one lacks, and can choose the wrong order."], "caution": "The crystal's structure or ground state is in some doubt; see the notes after the results.", "values": {"mean_charges_e": {"Ta": 1.07, "Fe": -0.24, "B": -0.73}, "mean_basin_volumes_Å3": {"Ta": 13.8, "Fe": 11.9, "B": 8.0}}, "structure": {"cell": {"a": 5.202, "c": 7.91}, "sites": [["Ta", "4d", 0, 0.5, 0.25], ["Fe", "4e", 0, 0, 0.2544], ["Fe", "8h", 0.2653, 0.2653, 0], ["B", "2a", 0, 0, 0]], "relaxed_in": "r²SCAN", "starting_structure": "a guess, made by putting other elements into a known structure and scaling its cell"}, "ground_state": {"method": "r²SCAN", "program": "our DFT code", "energy_above_hull_meV_per_atom": 304, "magnetic_order": "antiferromagnetic"}, "repeats": [{"of": "Bader's analysis", "report": ["The program critic2 divided VASP's r²SCAN density of our DFT code's structure among the atoms by Bader's method.", "Bader charges, in e, as each element's mean: Ta +1.08, Fe −0.24 and B −0.71."]}], "notes_on_the_results": {"notes": ["The remaining notes are on the crystal's structure and ground state.", "The crystal's relaxation began in space group Fm-3m with 9 atoms in the primitive cell, and didn't keep that symmetry.", "A non-collinear magnetic order, of which none was calculated, is likely to be lower."]}, "run_times": {"this_property": ["Our DFT code, r²SCAN single point with Bader charges (18 atoms, 392 k-points, spin-polarised): 35 s on 16 vCPUs (AMD EPYC)."]}}